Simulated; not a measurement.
{"material": "P6₃/mmc MoSe₂(0001) on P-3c1 Mg₄Ta₂O₉(0001)", "family": "junctions of semiconductors and insulators", "design": {"substrate": "Mg4Ta2O9", "film": "MoSe2", "fit": 1}, "method": "One abrupt interface between two stoichiometric slabs in vacuum, at 0 K, with the film strained to the substrate. Indices are on the axes of each space group's standard setting. Each crystal was relaxed beforehand in r²SCAN+rVV10 in VASP. The learned potential PET-MAD ranked its faces and endings, and with D3 chose the arrangement, and but for magnetic metals and some other magnets set the film's thinning and inner displacements and each slab's far face, which DFT holds as they are. r²SCAN+rVV10 in our DFT code (PAW, 480 eV, dipole correction) relaxed up to 6 Å on each side of the interface, and the same atoms of each slab alone, for up to three pairs of endings. The values are those of the pair with the highest work of separation less the cost of its two cuts, which is the potential's less what the bare slabs gain in DFT. Band edges are those of the unstrained bulk crystals in HSE06, plus any spin–orbit shift from r²SCAN in VASP, lined up by the atoms' potentials in each slab's middle, and followed to the interface along any field there.", "check_against_measurements": {"summary": "The valence offsets were compared with published measurements on 103 pairs, whatever face was measured, and the conduction offsets on 40, many of them derived from measured gaps. They were 0.91 and 0.93 eV off (root mean square). Half of the valence offsets were within 0.38 eV, but 19 missed by over 1 eV, and the worst by 3.9 eV. Sorted afterwards, those with a face that is said to be made neutral by a partly filled plane, or with a warning of a field, did no better than predicting no change, and those with a gap of over 6 eV were about 1.2 eV off. The work and the dipole are unchecked. About a fifth of the library was added after this comparison: most of its magnets, ordered alloys and semimetals, every crystal of over 24 atoms, and those with Pr, Nd or a noble gas.", "properties": {"valence offset": {"bar": "missed, with a mean error in a change of 0.92 eV, against a bar of 0.35 and 1.76 for predicting no change", "least_change_taken_as_resolved": "0.95 eV"}, "conduction offset": {"bar": "missed, with a mean error in a change of 0.70 eV, against a bar of 0.35 and 1.42 for predicting no change", "least_change_taken_as_resolved": "0.95 eV"}}}, "warnings": ["Only those faces of Mg₄Ta₂O₉ that have small cells were tried, so it may have one of lower energy.", "Nothing tests how far the two crystals would react in time, or whether this interface could be grown. Other faces, endings or oxygen contents can give very different values."], "substrate": {"formula": "Mg4Ta2O9", "space_group": "P-3c1", "lattice_lengths_A": [5.135, 5.135, 13.96], "face": "(0001)", "cells_in_the_ending": 1, "outer_planes_before_relaxing": "Mg, O₃ at 1.0 Å, Ta at 1.8 Å, Mg at 2.4 Å", "on_the_relaxed_bare_face": "each element's outermost atom lies at a depth of 0.0 Å for Mg, 0.3 Å for O and 1.2 Å for Ta", "hse06_gap_eV": 5.89, "r2scan_rvv10_gap_without_spin_orbit_coupling_eV": 4.82, "spin_orbit_coupling_included": true, "bare_ionisation_energy_eV": 6.44, "bare_electron_affinity_eV": 0.55}, "film": {"formula": "MoSe2", "space_group": "P6_3/mmc", "lattice_lengths_A": [3.31, 3.31, 13.126], "face": "(0001)", "cells_in_the_ending": 1, "outer_planes_before_relaxing": "Se, Mo at 1.7 Å", "on_the_relaxed_bare_face": "each element's outermost atom lies at a depth of 0.0 Å for Se and 1.6 Å for Mo", "note": "The lattice lengths are the unstrained crystal's, and the bare levels the strained film's.", "hse06_gap_eV": 1.4, "r2scan_rvv10_gap_without_spin_orbit_coupling_eV": 1.0, "spin_orbit_coupling_included": true, "bare_ionisation_energy_eV": 5.47, "bare_electron_affinity_eV": 4.06}, "fit": "7 cells of MoSe₂(0001) on 3 of Mg₄Ta₂O₉(0001), with [1-540] along [1-100], in 68.5 Å² and 219 atoms; the film is strained by +1.6% and +1.6% in the plane and −0.5% along its normal", "values": {"valence_offset_eV": 0.93, "conduction_offset_eV": -3.55, "work_of_separation_J_per_m2": 0.41, "shortest_distance_across_A": 2.86, "interface_dipole_eV": -0.04, "alignment": "straddling (type I), with the lower conduction edge in MoSe₂ and the higher valence edge in MoSe₂"}, "standard_errors": {}, "definitions": {"valence_offset_eV": "The film's valence edge less the substrate's.", "conduction_offset_eV": "The film's conduction edge less the substrate's.", "work_of_separation_J_per_m2": "The energy to part the interface into two relaxed slabs, with the film still strained.", "shortest_distance_across_A": "The shortest distance between an atom of the substrate and one of the film.", "interface_dipole_eV": "How far joining raises the film's levels against the substrate's, from where a common vacuum level puts them."}, "search": ["the learned potential PET-MAD, with D3's dispersion, relaxed 32 placings, and has a work of separation of 0.59 J/m² for this one", "Mg₄Ta₂O₉ ends, before relaxing and in one cell of its face, in Mg, O₃ at 1.0 Å, Ta at 1.8 Å, Mg at 2.4 Å", "MoSe₂ ends, before relaxing and in one cell of its face, in Se, Mo at 1.7 Å"], "other_endings": [], "bonding": "shortest distance across 2.86 Å (Se–Mg, the film's atom first); contacts within 1.17 times their covalent radii and 0.7 Å of both atoms' shortest: Se–Mg 4.4 per nm² at 2.86–3.01 Å", "structure": {"cell_A": [[0.0, 8.895, 0.0], [-7.703, -4.447, 0.0], [0.0, 0.0, 60.48]], "symbols": "Mg O O O Ta Mg O O O Mg Ta O O O Mg Mg O O O Ta Mg O O O Mg Ta O O O Mg Mg O O O Ta Mg O O O Mg Ta O O O Mg Mg O O O Ta Mg O O O Mg Ta O O O Mg Mg O O O Ta Mg O O O Mg Ta O O O Mg Mg O O O Ta Mg O O O Mg Ta O O O Mg Mg O O O Ta Mg O O O Mg Ta O O O Mg Mg O O O Ta Mg O O O Mg Ta O O O Mg Mg O O O Ta Mg O O O Mg Ta O O O Mg Se Mo Se Se Mo Se Se Mo Se Se Mo Se Se Mo Se Se Mo Se Se Mo Se Se Mo Se Se Mo Se Se Mo Se Se Mo Se Se Mo Se Se Mo Se Se Mo Se Se Mo Se Se Mo Se Se Mo Se Se Mo Se Se Mo Se Se Mo Se Se Mo Se Se Mo Se Se Mo Se Se Mo Se Se Mo Se Se Mo Se Se Mo Se Se Mo Se", "substrate_atoms": 135, "positions_from_the_learned_potential_A": [[-5.14, 2.96, 7.72], [-0.95, 1.39, 8.1], [-3.46, 0.12, 8.11], [-3.3, 2.93, 8.11], [-5.14, -0.0, 8.94], [-2.57, 1.48, 9.47], [-6.95, 3.15, 10.43], [-4.39, 1.3, 10.42], [-1.5, -0.0, 10.42], [-5.14, 2.96, 11.29], [-5.13, -0.0, 11.92], [-3.54, 3.02, 12.74], [-5.99, 4.32, 12.74], [-5.88, 1.55, 12.74], [-2.57, 1.48, 13.69], [-5.14, 2.96, 14.14], [-4.17, 1.42, 15.1], [-1.72, 0.13, 15.1], [-1.82, 2.9, 15.1], [-5.14, 0.0, 15.91], [-2.57, 1.48, 16.57], [-5.88, 1.29, 17.41], [-3.31, 3.16, 17.41], [-3.65, -0.0, 17.41], [-5.14, 2.96, 18.24], [-5.14, 0.0, 18.91], [-6.73, 3.02, 19.72], [-4.28, 4.32, 19.72], [-4.39, 1.55, 19.72], [-2.57, 1.48, 20.67], [-5.14, 2.96, 21.12], [-0.97, 1.42, 22.08], [-3.42, 0.13, 22.08], [-3.32, 2.9, 22.08], [-5.14, -0.0, 22.91], [-2.56, 1.48, 23.55], [-6.94, 3.16, 24.38], [-4.4, 1.3, 24.38], [-1.5, -0.02, 24.38], [-5.13, 2.97, 25.37], [-5.13, 0.0, 25.88], [-3.5, 3.04, 26.7], [-6.01, 4.38, 26.67], [-5.87, 1.53, 26.69], [-2.59, 1.48, 27.3], [-0.0, 2.96, 7.72], [-3.52, 5.83, 8.1], [-6.03, 4.57, 8.11], [-5.87, -1.52, 8.11], [-0.0, 8.89, 8.94], [-5.14, 5.93, 9.47], [-1.82, 3.15, 10.43], [-6.96, -3.15, 10.42], [-4.07, 4.44, 10.42], [-0.0, 2.96, 11.29], [-7.7, 4.45, 11.92], [-6.1, -1.42, 12.74], [-0.85, 4.32, 12.74], [-0.75, 1.55, 12.74], [-5.14, -2.96, 13.69], [0.0, 2.96, 14.14], [-6.73, -3.02, 15.1], [-4.28, 4.57, 15.1], [-4.39, -1.55, 15.1], [0.0, 0.0, 15.91], [-5.14, -2.96, 16.57], [-0.74, 1.29, 17.41], [-5.88, -1.29, 17.41], [-6.22, 4.45, 17.41], [0.0, 2.96, 18.24], [0.0, 0.0, 18.91], [-1.6, 3.02, 19.72], [-6.85, -0.13, 19.72], [-6.95, -2.9, 19.72], [-5.14, -2.96, 20.67], [0.0, 2.96, 21.12], [-3.54, 5.87, 22.08], [-5.99, 4.57, 22.08], [-5.88, -1.55, 22.08], [-7.7, 4.45, 22.91], [-5.14, -2.96, 23.55], [-1.81, 3.16, 24.38], [-6.98, -3.14, 24.38], [-4.06, 4.44, 24.38], [-0.01, 2.97, 25.37], [-7.7, -4.44, 25.88], [-6.09, -1.39, 26.7], [-0.89, 4.34, 26.7], [-0.78, 1.5, 26.69], [-5.14, -2.93, 27.29], [-2.57, 7.41, 7.72], [-6.08, 1.39, 8.1], [-0.89, 4.57, 8.11], [-0.73, 7.37, 8.11], [-2.57, 4.44, 8.94], [-0.0, 5.93, 9.47], [-4.39, -1.3, 10.43], [-1.82, 5.75, 10.42], [-6.64, -0.0, 10.42], [-2.57, 7.41, 11.29], [-2.57, 4.45, 11.92], [-0.97, 7.47, 12.74], [-3.42, -0.13, 12.74], [-3.32, 6.0, 12.74], [0.0, 5.93, 13.69], [-2.57, 7.41, 14.14], [-1.6, 5.87, 15.1], [-6.85, 0.13, 15.1], [-6.95, 2.9, 15.1], [-2.57, 4.45, 15.91], [0.0, 5.93, 16.57], [-3.31, 5.73, 17.41], [-0.74, 7.61, 17.41], [-1.08, 4.45, 17.41], [-2.57, 7.41, 18.24], [-2.57, 4.45, 18.91], [-4.17, -1.42, 19.72], [-1.72, -0.13, 19.72], [-1.82, 6.0, 19.72], [0.0, 5.93, 20.67], [-2.57, 7.41, 21.12], [-6.1, 1.42, 22.08], [-0.85, 4.57, 22.08], [-0.75, 7.34, 22.08], [-2.57, 4.45, 22.91], [-0.0, 5.93, 23.55], [-4.38, -1.29, 24.39], [-1.83, 5.75, 24.38], [-6.63, -0.01, 24.38], [-2.56, 7.41, 25.38], [-2.57, 4.45, 25.89], [-0.9, 7.47, 26.69], [-3.45, -0.11, 26.71], [-3.33, 5.96, 26.7], [-7.68, 1.46, 27.26], [-1.96, 0.86, 52.76], [-3.79, 1.5, 51.12], [-1.95, 0.86, 49.49], [-3.79, 1.5, 46.24], [-1.95, 0.86, 44.59], [-3.79, 1.5, 42.95], [-1.96, 0.86, 39.71], [-3.79, 1.49, 38.06], [-1.96, 0.86, 36.42], [-3.81, 1.49, 33.18], [-1.96, 0.86, 31.57], [-3.78, 1.51, 29.92], [-7.46, 2.77, 52.76], [-1.59, 7.85, 51.12], [-7.46, 2.77, 49.49], [-1.59, 7.85, 46.24], [-7.45, 2.77, 44.59], [-1.59, 7.85, 42.95], [-7.46, 2.76, 39.71], [-1.59, 7.85, 38.06], [-7.46, 2.76, 36.42], [-1.6, 7.85, 33.2], [-7.47, 2.78, 31.56], [-1.6, 7.85, 29.93], [-3.06, 6.58, 52.76], [-4.89, -1.68, 51.12], [-3.06, 6.58, 49.49], [-4.89, -1.68, 46.24], [-3.05, 6.58, 44.59], [-4.89, -1.68, 42.95], [-3.06, 6.58, 39.71], [-4.89, -1.68, 38.06], [-3.06, 6.58, 36.42], [-4.9, -1.67, 33.18], [-3.06, 6.58, 31.56], [-4.89, -1.71, 29.93], [-5.26, 0.23, 52.76], [-7.09, 0.86, 51.12], [-5.26, 0.23, 49.49], [-7.09, 0.86, 46.24], [-5.25, 0.23, 44.59], [-7.09, 0.86, 42.95], [-5.26, 0.22, 39.71], [-7.09, 0.86, 38.06], [-5.26, 0.22, 36.42], [-7.09, 0.86, 33.18], [-5.26, 0.22, 31.53], [-7.13, 0.87, 29.94], [-0.86, 4.04, 52.76], [-2.69, 4.68, 51.12], [-0.85, 4.04, 49.49], [-2.69, 4.68, 46.24], [-0.85, 4.04, 44.59], [-2.69, 4.68, 42.95], [-0.86, 4.04, 39.71], [-2.69, 4.67, 38.06], [-0.86, 4.04, 36.42], [-2.7, 4.67, 33.21], [-0.88, 4.03, 31.57], [-2.7, 4.67, 29.93], [-4.16, 3.4, 52.76], [-5.99, 4.04, 51.12], [-4.16, 3.4, 49.49], [-5.99, 4.04, 46.24], [-4.15, 3.41, 44.59], [-5.99, 4.04, 42.95], [-4.16, 3.4, 39.71], [-5.99, 4.04, 38.06], [-4.16, 3.4, 36.42], [-6.0, 4.04, 33.2], [-4.16, 3.41, 31.56], [-6.0, 4.04, 29.93], [-6.36, -2.95, 52.76], [-0.49, 2.13, 51.12], [-6.36, -2.95, 49.49], [-0.48, 2.14, 46.24], [-6.35, -2.95, 44.59], [-0.49, 2.13, 42.95], [-6.36, -2.95, 39.71], [-0.49, 2.13, 38.06], [-6.36, -2.95, 36.42], [-0.5, 2.13, 33.2], [-6.37, -2.96, 31.56], [-0.5, 2.14, 29.93]], "relaxed_positions_A": [[-5.14, 2.96, 7.72], [-0.95, 1.39, 8.1], [-3.46, 0.12, 8.11], [-3.3, 2.93, 8.11], [-5.14, -0.0, 8.94], [-2.57, 1.48, 9.47], [-6.95, 3.15, 10.43], [-4.39, 1.3, 10.42], [-1.5, -0.0, 10.42], [-5.14, 2.96, 11.29], [-5.13, -0.0, 11.92], [-3.54, 3.02, 12.74], [-5.99, 4.32, 12.74], [-5.88, 1.55, 12.74], [-2.57, 1.48, 13.69], [-5.14, 2.96, 14.14], [-4.17, 1.42, 15.1], [-1.72, 0.13, 15.1], [-1.82, 2.9, 15.1], [-5.14, 0.0, 15.91], [-2.57, 1.48, 16.57], [-5.88, 1.29, 17.41], [-3.31, 3.16, 17.41], [-3.65, 0.0, 17.41], [-5.14, 2.96, 18.24], [-5.14, 0.0, 18.91], [-6.73, 3.02, 19.72], [-4.28, 4.32, 19.72], [-4.39, 1.55, 19.72], [-2.57, 1.48, 20.67], [-5.14, 2.96, 21.12], [-0.97, 1.42, 22.08], [-3.42, 0.13, 22.08], [-3.32, 2.9, 22.08], [-5.14, 0.0, 22.89], [-2.57, 1.48, 23.53], [-6.95, 3.15, 24.39], [-4.38, 1.3, 24.39], [-1.5, -0.01, 24.39], [-5.13, 2.97, 25.36], [-5.13, 0.01, 25.87], [-3.52, 3.07, 26.72], [-6.02, 4.36, 26.69], [-5.85, 1.53, 26.71], [-2.6, 1.48, 27.13], [-0.0, 2.96, 7.72], [-3.52, 5.83, 8.1], [-6.03, 4.57, 8.11], [-5.87, -1.52, 8.11], [-0.0, 8.89, 8.94], [-5.14, 5.93, 9.47], [-1.82, 3.15, 10.43], [-6.96, -3.15, 10.42], [-4.07, 4.44, 10.42], [-0.0, 2.96, 11.29], [-7.7, 4.45, 11.92], [-6.1, -1.42, 12.74], [-0.85, 4.32, 12.74], [-0.75, 1.55, 12.74], [-5.14, -2.96, 13.69], [0.0, 2.96, 14.14], [-6.73, -3.02, 15.1], [-4.28, 4.57, 15.1], [-4.39, -1.55, 15.1], [0.0, 0.0, 15.91], [-5.14, -2.96, 16.57], [-0.74, 1.29, 17.41], [-5.88, -1.29, 17.41], [-6.22, 4.45, 17.41], [0.0, 2.96, 18.24], [0.0, 0.0, 18.91], [-1.6, 3.02, 19.72], [-6.85, -0.13, 19.72], [-6.95, -2.9, 19.72], [-5.14, -2.96, 20.67], [0.0, 2.96, 21.12], [-3.54, 5.87, 22.08], [-5.99, 4.57, 22.08], [-5.88, -1.55, 22.08], [-7.7, 4.45, 22.89], [-5.14, -2.96, 23.53], [-1.82, 3.15, 24.39], [-6.96, -3.14, 24.39], [-4.07, 4.45, 24.39], [-0.01, 2.96, 25.36], [-7.71, -4.45, 25.87], [-6.1, -1.37, 26.72], [-0.9, 4.32, 26.72], [-0.76, 1.5, 26.71], [-5.13, -2.93, 27.11], [-2.57, 7.41, 7.72], [-6.08, 1.39, 8.1], [-0.89, 4.57, 8.11], [-0.73, 7.37, 8.11], [-2.57, 4.44, 8.94], [-0.0, 5.93, 9.47], [-4.39, -1.3, 10.43], [-1.82, 5.75, 10.42], [-6.64, -0.0, 10.42], [-2.57, 7.41, 11.29], [-2.57, 4.45, 11.92], [-0.97, 7.47, 12.74], [-3.42, -0.13, 12.74], [-3.32, 6.0, 12.74], [0.0, 5.93, 13.69], [-2.57, 7.41, 14.14], [-1.6, 5.87, 15.1], [-6.85, 0.13, 15.1], [-6.95, 2.9, 15.1], [-2.57, 4.45, 15.91], [0.0, 5.93, 16.57], [-3.31, 5.73, 17.41], [-0.74, 7.61, 17.41], [-1.08, 4.45, 17.41], [-2.57, 7.41, 18.24], [-2.57, 4.45, 18.91], [-4.17, -1.42, 19.72], [-1.72, -0.13, 19.72], [-1.82, 6.0, 19.72], [0.0, 5.93, 20.67], [-2.57, 7.41, 21.12], [-6.1, 1.42, 22.08], [-0.85, 4.57, 22.08], [-0.75, 7.34, 22.08], [-2.57, 4.45, 22.89], [-0.0, 5.93, 23.53], [-4.39, -1.3, 24.4], [-1.82, 5.75, 24.39], [-6.64, 0.0, 24.39], [-2.56, 7.41, 25.37], [-2.57, 4.45, 25.88], [-0.92, 7.48, 26.71], [-3.46, -0.14, 26.73], [-3.29, 5.96, 26.72], [-7.68, 1.46, 27.13], [-1.96, 0.86, 52.7], [-3.8, 1.5, 51.06], [-1.96, 0.86, 49.43], [-3.79, 1.5, 46.18], [-1.96, 0.86, 44.53], [-3.79, 1.5, 42.89], [-1.96, 0.86, 39.64], [-3.8, 1.49, 38.0], [-1.96, 0.86, 36.36], [-3.79, 1.48, 33.12], [-1.94, 0.85, 31.5], [-3.78, 1.5, 29.85], [-7.46, 2.77, 52.7], [-1.6, 7.85, 51.06], [-7.46, 2.77, 49.43], [-1.59, 7.85, 46.18], [-7.46, 2.77, 44.53], [-1.59, 7.85, 42.89], [-7.46, 2.76, 39.64], [-1.6, 7.85, 38.0], [-7.46, 2.76, 36.36], [-1.59, 7.84, 33.14], [-7.46, 2.77, 31.5], [-1.59, 7.84, 29.85], [-3.06, 6.58, 52.7], [-4.9, -1.68, 51.06], [-3.06, 6.58, 49.43], [-4.89, -1.68, 46.18], [-3.06, 6.58, 44.53], [-4.89, -1.68, 42.89], [-3.06, 6.58, 39.64], [-4.9, -1.68, 38.0], [-3.06, 6.58, 36.36], [-4.89, -1.69, 33.12], [-3.04, 6.56, 31.5], [-4.87, -1.71, 29.85], [-5.26, 0.23, 52.7], [-7.1, 0.86, 51.06], [-5.26, 0.23, 49.43], [-7.09, 0.86, 46.18], [-5.26, 0.23, 44.53], [-7.09, 0.86, 42.89], [-5.26, 0.22, 39.64], [-7.1, 0.86, 38.0], [-5.26, 0.22, 36.36], [-7.08, 0.85, 33.12], [-5.25, 0.21, 31.47], [-7.11, 0.85, 29.86], [-0.86, 4.04, 52.7], [-2.7, 4.67, 51.06], [-0.86, 4.04, 49.43], [-2.69, 4.68, 46.18], [-0.86, 4.04, 44.53], [-2.69, 4.68, 42.89], [-0.86, 4.04, 39.64], [-2.7, 4.67, 38.0], [-0.86, 4.04, 36.36], [-2.69, 4.66, 33.14], [-0.86, 4.02, 31.5], [-2.69, 4.66, 29.85], [-4.16, 3.4, 52.7], [-6.0, 4.04, 51.06], [-4.16, 3.4, 49.43], [-5.99, 4.04, 46.18], [-4.16, 3.4, 44.53], [-5.99, 4.04, 42.89], [-4.16, 3.4, 39.64], [-6.0, 4.04, 38.0], [-4.16, 3.4, 36.36], [-5.99, 4.03, 33.14], [-4.15, 3.4, 31.49], [-5.99, 4.02, 29.85], [-6.36, -2.95, 52.7], [-0.49, 2.13, 51.06], [-6.36, -2.95, 49.43], [-0.49, 2.13, 46.18], [-6.36, -2.95, 44.53], [-0.49, 2.13, 42.89], [-6.36, -2.95, 39.64], [-0.5, 2.13, 38.0], [-6.36, -2.95, 36.36], [-0.49, 2.12, 33.14], [-6.36, -2.96, 31.5], [-0.48, 2.13, 29.85]], "largest_force_eV_per_A": 0.024}, "run_times": ["structure search with the learned potential PET-MAD and D3 (219 atoms): 436 s on 16 vCPUs (AMD EPYC).", "r²SCAN+rVV10 potentials and edges of a bulk crystal in our DFT code, 2 runs (6 to 30 atoms): 5 to 8 s each on 16 vCPUs (AMD EPYC).", "HSE06 band edges of a bulk crystal in our DFT code (30 atoms): 26 s on 60 vCPUs (AMD EPYC).", "HSE06 band edges of a bulk crystal in our DFT code (6 atoms): 9 s on 16 vCPUs (AMD EPYC).", "r²SCAN+rVV10 relaxation of a slab in our DFT code, 3 runs (84 to 219 atoms): 34 to 1,466 s each on 16 vCPUs (AMD EPYC, Intel Xeon).", "r²SCAN+rVV10 single point of a slab in our DFT code (219 atoms): 727 s on 60 vCPUs (Intel Xeon).", "r²SCAN+rVV10 single point of a slab in our DFT code, 2 runs (84 to 135 atoms): 37 to 130 s each on 16 vCPUs (AMD EPYC, Intel Xeon)."]}